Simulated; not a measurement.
{"property": "nucleation of a metal on a surface: a small cluster, flat against heaped", "metal": "Ir", "atoms": 5, "substrate": "monolayer MoS₂", "series": ["Ir clusters on monolayer MoS₂, by the number of atoms", "Clusters of 5 atoms on monolayer MoS₂, by the metal", "Clusters of 5 Ir atoms, by the substrate"], "slab": "It's one free-standing layer. Its cell has 48 atoms.", "method": "Plane-wave PAW DFT, with a dipole correction, a 2×2 k-mesh and 0.03 eV of Gaussian smearing, from which the energies are extrapolated to none. r²SCAN+rVV10 (cutoff 570 eV) chose the structures. PBEsol (420 eV) and rev-vdW-DF2 (420 eV) relaxed those again wherever they give a value, with no wider search. Each of these has its own lattice constant. In the DFT code each final energy had a search for lower electronic states with collinear spins, which doesn't try every magnetic order. There is no spin–orbit, zero-point or thermal term, and no vibrations were calculated. The free atom is in each method's lowest state, which needn't be the real atom's.", "search": "The learned potentials PET-MAD-S v1.6.0 and PET-OMat-S v1.0.0 (with D3) and a third one relaxed 490 random, grown and altered starts, and any that split or came within 4.3 Å of its periodic image was dropped. r²SCAN+rVV10 at 450 eV on a 1×1 k-mesh shifted off Γ began to relax 23 of their low structures, and went on with 6, of which 4 had the full settings. A potential also chose some of the relaxations' steps, but every structure here ends on DFT's own forces (at most 0.06 eV/Å, or 0.08 in the other relaxed methods).", "definitions": "A cluster is heaped if an atom sits on top of others, or stands over 1.2 Å above one and clearly further from the slab, so an upright one counts. Any other is called flat, and can be tilted, puckered or even three-dimensional. Either may be a saddle. One under which a bond of the slab has parted counts apart, as reacted. Reactions, alloying and defects weren't searched for. But for their difference, the energies are of the lower of flat and heaped, and a positive binding is a gain.", "known_errors": "This method missed our own marks against measurements. In r²SCAN+rVV10, dimers' binding on metals had a median error of 47% (0.09 eV; always guessing the measured median gives 34%), too strong in 6 of 14, with the right sign in 10 of 11 changes over 0.1 eV. Lone atoms' binding, nearly all on metals, had a median error of 26% (0.53 eV; always guessing the measured median gives 15%), too strong in 21 of 26, with the right sign in 48 of 62 changes over 0.1 eV. Whether the flat cluster of six is the lower gave the observed wetting in 50 of 59 pairs, and wrongly said 'wets' in 9 and 'does not wet' in 0, while guessing that metals alone are wetted gets 50. No nitride, silica or passivated face was among these. A search of twice the effort from another seed, on 25 random pairs of this sort, ended over 0.1 eV lower for 8 of 129 structures and as much higher for 1 (by at most 1.2 eV, or 11% of that one's binding against free atoms). It found 6 forms that the first hadn't, and missed 3. With a denser mesh (and a metal one layer thicker) or a wider sheet, the binding per atom of 12 clusters of four against free atoms moved by at most 0.09 eV (2%). Heaped less flat moved by at most 0.11 eV (10% of its mean size), but for one case whose new search missed the lowest heap, by 2.0 eV.", "doubts": ["Some of these results are doubtful; see the notes after them."], "note": "Its flat form's atoms differ in height by 0.8 Å, so that form isn't a level layer.", "energies_eV": {"heaped less flat, for the whole cluster (positive if flat is lower)": {"r²SCAN+rVV10": -1.27, "PBEsol": -1.26, "rev-vdW-DF2": -1.35}, "binding per atom, against lone adatoms": {"r²SCAN+rVV10": 1.52, "PBEsol": 1.47, "rev-vdW-DF2": 1.52}, "binding of the last atom, against a lone adatom": {"r²SCAN+rVV10": 2.35, "PBEsol": 2.25, "rev-vdW-DF2": 2.49}, "energy per atom over the bulk metal": {"r²SCAN+rVV10": 2.87, "PBEsol": 2.82, "rev-vdW-DF2": 2.74}, "binding per atom, against free atoms": {"r²SCAN+rVV10": 4.71, "PBEsol": 5.56, "rev-vdW-DF2": 4.96}, "binding against two clusters, of 3 and 2 atoms": {"r²SCAN+rVV10": 3.39, "PBEsol": 3.08, "rev-vdW-DF2": 3.34}}, "agreement_on_the_sign": {"heaped less flat, for the whole cluster (positive if flat is lower)": "all 3 methods agree", "binding per atom, against lone adatoms": "all 3 methods agree"}, "structures_in_r²SCAN+rVV10": {"surface_cell_ang": [[12.69, 0.0], [6.34, 10.99]], "flat": {"shape": "three-dimensional", "raised_atoms": 0, "distances_between_neighbours_ang": [2.49, 2.5, 2.52, 2.61, 2.64, 2.71, 2.71], "each_atom's_nearest_in_the_slab_ang": ["S 2.23", "S 2.21", "S 2.22, S 2.22, S 2.37", "S 2.19", "S 2.17, S 2.25, S 2.38"], "heights_over_the_clean_slab's_highest_atom_but_H_ang": [2.05, 2.03, 1.2, 2.06, 1.22], "largest_move_of_a_slab_atom_but_H_ang": 0.17, "bader_charge_e": 0.34, "atoms'_Hirshfeld_moments_muB": [0.5, 1.2, 0.2, 0.6, 0.1], "moment_of_the_cell_muB": 3.0, "highest_filled_and_lowest_empty_level_on_the_mesh_from_the_vacuum_eV": [-5.07, -4.78], "binding_within_the_cluster_lifted_off_and_frozen_eV": 15.62, "binding_of_that_frozen_cluster_to_the_slab_eV": 6.66, "distance_to_its_periodic_image_ang": 8.3, "atoms_from_its_middle_ang": ["Ir 0.84 -0.01 0.34", "Ir -1.34 1.22 0.32", "Ir 1.00 -2.47 -0.51", "Ir -1.30 -1.30 0.35", "Ir 0.80 2.57 -0.49"], "nearest_slab_atoms_ang": ["S 1.03 0.80 -1.73", "S -0.73 -1.80 -1.71", "S -2.18 1.03 -1.72", "S 2.75 -1.78 -1.68", "S -0.67 3.79 -1.67", "S 1.01 -4.56 -1.63", "S 2.57 3.69 -1.60", "Mo 1.01 -2.71 -3.27", "Mo 0.98 2.77 -3.27", "S -3.77 -1.78 -1.71"]}, "heaped": {"shape": "three-dimensional", "raised_atoms": 1, "distances_between_neighbours_ang": [2.4, 2.54, 2.54, 2.55, 2.55, 2.57, 2.57, 3.0], "each_atom's_nearest_in_the_slab_ang": ["S 3.48", "S 2.18, S 2.27, S 2.40", "S 2.24", "S 2.24", "S 2.18, S 2.27, S 2.40"], "heights_over_the_clean_slab's_highest_atom_but_H_ang": [3.23, 1.21, 2.01, 2.01, 1.21], "largest_move_of_a_slab_atom_but_H_ang": 0.24, "bader_charge_e": 0.45, "atoms'_Hirshfeld_moments_muB": [0.2, 0.1, 0.1, 0.1, 0.1], "moment_of_the_cell_muB": 1.0, "highest_filled_and_lowest_empty_level_on_the_mesh_from_the_vacuum_eV": [-4.72, -4.37], "binding_within_the_cluster_lifted_off_and_frozen_eV": 16.74, "binding_of_that_frozen_cluster_to_the_slab_eV": 6.81, "distance_to_its_periodic_image_ang": 9.4, "atoms_from_its_middle_ang": ["Ir 0.00 -0.56 1.30", "Ir -1.50 -1.06 -0.72", "Ir -1.20 1.34 0.08", "Ir 1.20 1.34 0.08", "Ir 1.50 -1.06 -0.73"], "nearest_slab_atoms_ang": ["S 0.00 -0.43 -2.18", "S 1.60 2.27 -1.91", "S -1.60 2.27 -1.91", "S 3.34 -0.37 -1.87", "S -3.34 -0.37 -1.87", "S 1.61 -3.17 -1.86", "S -1.61 -3.17 -1.86", "Mo 1.64 -1.37 -3.55", "Mo -1.64 -1.37 -3.55"]}}, "lone_adatom": {"binding_against_the_free_atom_eV": {"r²SCAN+rVV10": 3.19, "PBEsol": 4.08, "rev-vdW-DF2": 3.45}, "in_r²SCAN+rVV10": {"each_atom's_nearest_in_the_slab_ang": ["S 2.21, S 2.23, S 2.23"], "heights_over_the_clean_slab's_highest_atom_but_H_ang": [1.14], "largest_move_of_a_slab_atom_but_H_ang": 0.18, "bader_charge_e": 0.2, "atoms'_Hirshfeld_moments_muB": [0.6], "moment_of_the_cell_muB": 1.0, "highest_filled_and_lowest_empty_level_on_the_mesh_from_the_vacuum_eV": [-5.35, -5.04]}}, "free_atom's_unpaired_electrons": {"r²SCAN+rVV10": 3.0, "PBEsol": 3.0, "rev-vdW-DF2": 3.0, "HSE06+D3(BJ)": 3.0}, "bulk_metal_cohesive_energy_eV": {"r²SCAN+rVV10": 7.58, "PBEsol": 8.38, "rev-vdW-DF2": 7.71}, "clean_slab_in_r²SCAN+rVV10": {"band_edges_from_the_vacuum_on_a_3x3_mesh_through_Gamma_eV": [-6.16, -4.39]}, "other_runs": "Those of the lone adatom, the clean slab and the other references are in this pair's record of two atoms, and each smaller cluster's in its own.", "notes_on_the_results": {"doubts": ["With 2 and 3 Ir a reacted structure lies lower in r²SCAN+rVV10, so the intact ones that the energies use are only metastable.", "The program questioned the state or energy of the heaped cluster in PBEsol (unconfirmed_state) and the heaped cluster in rev-vdW-DF2 (unconfirmed_state)."]}, "run_times": ["relaxations with a learned potential, and not DFT, 5 runs (53 atoms): 1 to 13 s each on one shared H100.", "search for a cluster's structures on the learned potential PET-MAD-S v1.6.0 (53 atoms): 225 s on 8 vCPUs (AMD EPYC).", "search for a cluster's structures on the learned potential PET-OMat-S v1.0.0 (53 atoms): 405 s on 8 vCPUs (AMD EPYC).", "r²SCAN+rVV10 points of a first look at a cluster, in the DFT code, 11 runs (53 atoms): 83 to 353 s each on 8 vCPUs (AMD EPYC, Intel Xeon).", "r²SCAN+rVV10 points of a first look at a cluster (first steps chosen on PET-OMat-S v1.0.0, corrected to them), in the DFT code, 6 runs (53 atoms): 95 to 319 s each on 8 vCPUs (AMD EPYC, Intel Xeon).", "r²SCAN+rVV10 points of a first look at a cluster (first steps chosen on PET-MAD-S v1.6.0, corrected to them), in the DFT code, 6 runs (53 atoms): 113 to 220 s each on 8 vCPUs (AMD EPYC, Intel Xeon).", "r²SCAN+rVV10 points that relax a cluster (first steps chosen on PET-OMat-S v1.0.0, corrected to them), in the DFT code, 2 runs (53 atoms): 82 to 259 s each on 8 vCPUs (Intel Xeon).", "r²SCAN+rVV10 points that relax a cluster (first steps chosen on PET-MAD-S v1.6.0, corrected to them), in the DFT code, 2 runs (53 atoms): 138 to 145 s each on 8 vCPUs (AMD EPYC).", "r²SCAN+rVV10 points that relax a cluster, in the DFT code, 2 runs (53 atoms): 30 to 70 s each on 8 vCPUs (AMD EPYC).", "r²SCAN+rVV10 points that relax a cluster, with the search for lower states (first steps chosen on PET-OMat-S v1.0.0, corrected to them), in the DFT code (53 atoms): 964 s on 16 vCPUs (Intel Xeon).", "r²SCAN+rVV10 points that relax a cluster, with the search for lower states (first steps chosen on PET-MAD-S v1.6.0, corrected to them), in the DFT code (53 atoms): 315 s on 16 vCPUs (AMD EPYC).", "r²SCAN+rVV10 points that relax a cluster, with the search for lower states, in the DFT code, 2 runs (53 atoms): 379 to 1,353 s each on 16 vCPUs (AMD EPYC, Intel Xeon).", "PBEsol points that relax a cluster, with the search for lower states (first steps chosen on PET-OMat-S v1.0.0, corrected to them), in the DFT code (53 atoms): 230 s on 16 vCPUs (Intel Xeon).", "rev-vdW-DF2 points that relax a cluster, with the search for lower states (first steps chosen on PET-OMat-S v1.0.0, corrected to them), in the DFT code (53 atoms): 226 s on 16 vCPUs (Intel Xeon).", "r²SCAN+rVV10 single points of a cluster lifted off its slab, with the search for lower states, in the DFT code, 2 runs (5 atoms): 268 to 570 s each on 8 vCPUs (AMD EPYC).", "PBEsol points that relax a cluster, with the search for lower states, in the DFT code (53 atoms): 304 s on 16 vCPUs (Intel Xeon).", "rev-vdW-DF2 points that relax a cluster, with the search for lower states, in the DFT code (53 atoms): 270 s on 16 vCPUs (AMD EPYC)."]}